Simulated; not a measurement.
{"formula": "TaPt5Cu2", "space_group": "I4/mmm", "property": "plasma frequency and Fermi velocity", "method": {"name": "r²SCAN", "program": "The DFT code and BoltzTraP2 26.3.1", "known_error": "In our tests on 28 metals, its plasma frequencies missed the measured ones by 13% in the median and were mostly too high, most of all in the magnets Fe and FeSn, at 1.7 and 2.6 times the measured."}, "notes": ["BoltzTraP2 interpolated the bands from 1066 irreducible k-points. The sums over the Fermi surface are at 300 K, without spin–orbit coupling. The plasma frequency is Drude's, unscreened. All electrons are taken to have one mean free path λ, which isn't calculated. Correlations that make electrons heavier are left out."], "values": {"plasma_frequency_eV": 3.38, "rms_fermi_velocity_1e5_m_per_s": 4.32, "resistivity_times_mean_free_path_1e-16_ohm_m2": 19.9, "lowest_plasma_frequency_eV": 3.32, "highest_plasma_frequency_eV": 3.51, "resistivity_times_mean_free_path_along_best_axis_1e-16_ohm_m2": 19.6, "resistivity_times_mean_free_path_along_worst_axis_1e-16_ohm_m2": 20.5}, "structure": {"cell": {"a": 3.988, "c": 14.619}, "sites": [["Ta", "2a", 0, 0, 0], ["Pt", "2b", 0, 0, 0.5], ["Pt", "8g", 0, 0.5, 0.1306], ["Cu", "4e", 0, 0, 0.2525]], "relaxed_in": "r²SCAN", "starting_structure": "a guess, made by putting other elements into a known structure and scaling its cell"}, "ground_state": {"method": "r²SCAN", "program": "dft", "energy_above_hull_meV_per_atom": 7, "magnetic_order": "none"}, "notes_on_the_results": {"notes": ["The plasma frequency is 3.32 eV in the ab plane and 3.51 along c, with a root mean square of 3.38. On their own k-mesh, these sums have 0.34 states per eV and atom at the Fermi level.", "The resistivity times λ is 19.6 × 10⁻¹⁶ Ω m² in the ab plane and 20.5 along c, with a harmonic mean of 19.9."]}, "run_times": {"this_property": ["r²SCAN single point with band energies, 2 runs (8 atoms, 400 k-points): 14 s (bands at 87 k-points) and 23 s (bands at 161 k-points) on 4 vCPUs (AMD EPYC).", "r²SCAN single point with band energies, 5 runs (8 atoms, 400 k-points): from 12 s (bands at 320 k-points) to 17 s (bands at 525 k-points) on 16 vCPUs (AMD EPYC), summing to 70 s.", "BoltzTraP2, band interpolation and Boltzmann transport, 4 runs (8 atoms): from 5 s (7 bands, 87 irreducible k-points) to 12 s (7 bands, 1,066 irreducible k-points) on 4 vCPUs (AMD EPYC), summing to 31 s.", "Together these used 23 vCPU-minutes."]}}